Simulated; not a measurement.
{"material": "P6₃mc CdBr₂(0001) [4H polytype] on P-3m1 HfS₂(0001)", "family": "junctions of semiconductors and insulators", "design": {"substrate": "HfS2", "film": "CdBr2", "fit": 1}, "method": "One abrupt interface between two stoichiometric slabs in vacuum, at 0 K, with the film strained to the substrate. Indices are on the axes of each space group's standard setting. Each crystal was relaxed beforehand in r²SCAN+rVV10 in VASP. The learned potential PET-MAD ranked its faces and endings, and with D3 chose the arrangement, and but for magnetic metals and some other magnets set the film's thinning and inner displacements and each slab's far face, which DFT holds as they are. r²SCAN+rVV10 in our DFT code (PAW, 480 eV, dipole correction) relaxed up to 6 Å on each side of the interface, and the same atoms of each slab alone, for up to three pairs of endings. The values are those of the pair with the highest work of separation less the cost of its two cuts, which is the potential's less what the bare slabs gain in DFT. Band edges are those of the unstrained bulk crystals in HSE06, plus any spin–orbit shift from r²SCAN in VASP, lined up by the atoms' potentials in each slab's middle, and followed to the interface along any field there.", "check_against_measurements": {"summary": "The valence offsets were compared with published measurements on 103 pairs, whatever face was measured, and the conduction offsets on 40, many of them derived from measured gaps. They were 0.91 and 0.93 eV off (root mean square). Half of the valence offsets were within 0.38 eV, but 19 missed by over 1 eV, and the worst by 3.9 eV. Sorted afterwards, those with a face that is said to be made neutral by a partly filled plane, or with a warning of a field, did no better than predicting no change, and those with a gap of over 6 eV were about 1.2 eV off. The work and the dipole are unchecked. About a fifth of the library was added after this comparison: most of its magnets, ordered alloys and semimetals, every crystal of over 24 atoms, and those with Pr, Nd or a noble gas.", "properties": {"valence offset": {"bar": "missed, with a mean error in a change of 0.92 eV, against a bar of 0.35 and 1.76 for predicting no change", "least_change_taken_as_resolved": "0.95 eV"}, "conduction offset": {"bar": "missed, with a mean error in a change of 0.70 eV, against a bar of 0.35 and 1.42 for predicting no change", "least_change_taken_as_resolved": "0.95 eV"}}}, "warnings": ["Nothing tests how far the two crystals would react in time, or whether this interface could be grown. Other faces, endings or oxygen contents can give very different values."], "substrate": {"formula": "HfS2", "space_group": "P-3m1", "lattice_lengths_A": [3.63, 3.63, 5.885], "face": "(0001)", "cells_in_the_ending": 1, "outer_planes_before_relaxing": "S, Hf at 1.4 Å, S at 2.9 Å", "on_the_relaxed_bare_face": "each element's outermost atom lies at a depth of 0.0 Å for S and 1.4 Å for Hf", "hse06_gap_eV": 1.85, "r2scan_rvv10_gap_without_spin_orbit_coupling_eV": 1.33, "spin_orbit_coupling_included": true, "bare_ionisation_energy_eV": 6.81, "bare_electron_affinity_eV": 4.96}, "film": {"formula": "CdBr2", "space_group": "P6_3mc", "lattice_lengths_A": [3.99, 3.99, 12.612], "face": "(0001)", "cells_in_the_ending": 1, "outer_planes_before_relaxing": "Br, Cd at 1.6 Å", "on_the_relaxed_bare_face": "each element's outermost atom lies at a depth of 0.0 Å for Br and 1.5 Å for Cd", "note": "The lattice lengths are the unstrained crystal's, and the bare levels the strained film's.", "hse06_gap_eV": 3.89, "r2scan_rvv10_gap_without_spin_orbit_coupling_eV": 3.42, "spin_orbit_coupling_included": true, "bare_ionisation_energy_eV": 7.84, "bare_electron_affinity_eV": 3.96}, "fit": "7 cells of CdBr₂(0001) on 9 of HfS₂(0001), with [41-50] along [11-20], in 102.7 Å² and 192 atoms; the film is strained by +3.1% and +3.1% in the plane and −2.4% along its normal", "values": {"valence_offset_eV": -1.08, "conduction_offset_eV": 0.96, "work_of_separation_J_per_m2": 0.2, "shortest_distance_across_A": 3.48, "interface_dipole_eV": -0.05, "alignment": "straddling (type I), with the lower conduction edge in HfS₂ and the higher valence edge in HfS₂"}, "standard_errors": {}, "definitions": {"valence_offset_eV": "The film's valence edge less the substrate's.", "conduction_offset_eV": "The film's conduction edge less the substrate's.", "work_of_separation_J_per_m2": "The energy to part the interface into two relaxed slabs, with the film still strained.", "shortest_distance_across_A": "The shortest distance between an atom of the substrate and one of the film.", "interface_dipole_eV": "How far joining raises the film's levels against the substrate's, from where a common vacuum level puts them."}, "search": ["the learned potential PET-MAD, with D3's dispersion, relaxed 32 placings, and has a work of separation of 0.21 J/m² for this one", "HfS₂ ends, before relaxing and in one cell of its face, in S, Hf at 1.4 Å, S at 2.9 Å", "CdBr₂ ends, before relaxing and in one cell of its face, in Br, Cd at 1.6 Å", "this CdBr₂ is the 4H polytype, with four planes of anions to a repeat"], "other_endings": [], "bonding": "shortest distance across 3.48 Å (Br–S, the film's atom first); contacts within 1.17 times their covalent radii and 0.7 Å of both atoms' shortest: none", "structure": {"cell_A": [[10.889, 0.0, 0.0], [-5.445, 9.431, 0.0], [0.0, 0.0, 60.48]], "symbols": "S Hf S S Hf S S Hf S S Hf S S Hf S S Hf S S Hf S S Hf S S Hf S S Hf S S Hf S S Hf S S Hf S S Hf S S Hf S S Hf S S Hf S S Hf S S Hf S S Hf S S Hf S S Hf S S Hf S S Hf S S Hf S S Hf S S Hf S S Hf S S Hf S S Hf S S Hf S S Hf S S Hf S S Hf S S Hf S S Hf S Br Cd Br Br Cd Br Br Cd Br Br Cd Br Br Cd Br Br Cd Br Br Cd Br Br Cd Br Br Cd Br Br Cd Br Br Cd Br Br Cd Br Br Cd Br Br Cd Br Br Cd Br Br Cd Br Br Cd Br Br Cd Br Br Cd Br Br Cd Br Br Cd Br Br Cd Br Br Cd Br Br Cd Br Br Cd Br Br Cd Br Br Cd Br Br Cd Br", "substrate_atoms": 108, "positions_from_the_learned_potential_A": [[1.81, 1.04, 7.6], [5.44, 9.42, 9.03], [-0.0, 2.09, 10.47], [1.81, 1.05, 13.48], [0.0, 0.0, 14.91], [-0.0, 2.1, 16.35], [1.81, 1.05, 19.36], [0.0, 0.0, 20.8], [-0.0, 2.1, 22.24], [1.81, 1.07, 25.24], [0.0, 0.02, 26.68], [0.0, 2.12, 28.12], [-0.0, 4.18, 7.6], [9.07, 3.13, 9.03], [-1.82, 5.23, 10.47], [-0.0, 4.19, 13.48], [-1.81, 3.14, 14.91], [-1.81, 5.24, 16.35], [-0.0, 4.19, 19.36], [-1.81, 3.14, 20.8], [-1.81, 5.24, 22.24], [0.0, 4.2, 25.24], [-1.81, 3.16, 26.69], [-1.82, 5.27, 28.09], [-1.82, 7.33, 7.6], [7.25, 6.27, 9.03], [-3.63, 8.38, 10.47], [-1.81, 7.33, 13.48], [-3.63, 6.29, 14.91], [-3.63, 8.38, 16.35], [-1.81, 7.33, 19.36], [-3.63, 6.29, 20.8], [-3.63, 8.38, 22.24], [-1.81, 7.35, 25.22], [-3.63, 6.31, 26.66], [-3.62, 8.41, 28.09], [5.44, 1.04, 7.6], [-1.82, 9.42, 9.03], [3.63, 2.09, 10.47], [5.44, 1.05, 13.48], [3.63, 0.0, 14.91], [3.63, 2.1, 16.35], [5.44, 1.05, 19.36], [3.63, 0.0, 20.8], [3.63, 2.1, 22.24], [5.46, 1.07, 25.24], [3.64, 0.02, 26.66], [3.64, 2.11, 28.11], [3.63, 4.18, 7.6], [1.81, 3.13, 9.03], [1.81, 5.23, 10.47], [3.63, 4.19, 13.48], [1.81, 3.14, 14.91], [1.81, 5.24, 16.35], [3.63, 4.19, 19.36], [1.81, 3.14, 20.8], [1.81, 5.24, 22.24], [3.63, 4.21, 25.25], [1.82, 3.16, 26.68], [1.81, 5.26, 28.11], [1.81, 7.33, 7.6], [-0.01, 6.27, 9.03], [-0.0, 8.38, 10.47], [1.81, 7.33, 13.48], [-0.0, 6.29, 14.91], [-0.0, 8.38, 16.35], [1.81, 7.33, 19.36], [-0.0, 6.29, 20.8], [-0.0, 8.38, 22.24], [1.82, 7.35, 25.24], [0.0, 6.3, 26.66], [-0.0, 8.39, 28.09], [9.07, 1.04, 7.6], [1.81, 9.42, 9.03], [7.26, 2.09, 10.47], [9.07, 1.05, 13.48], [7.26, 0.0, 14.91], [7.26, 2.1, 16.35], [9.07, 1.05, 19.36], [7.26, 0.0, 20.8], [7.26, 2.1, 22.24], [9.08, 1.07, 25.25], [7.26, 0.01, 26.69], [7.26, 2.11, 28.13], [7.26, 4.18, 7.6], [5.44, 3.13, 9.03], [5.44, 5.23, 10.47], [7.26, 4.19, 13.48], [5.44, 3.14, 14.91], [5.44, 5.24, 16.35], [7.26, 4.19, 19.36], [5.44, 3.14, 20.8], [5.44, 5.24, 22.24], [7.26, 4.2, 25.24], [5.45, 3.16, 26.69], [5.45, 5.27, 28.11], [5.44, 7.33, 7.6], [3.62, 6.27, 9.03], [3.63, 8.38, 10.47], [5.44, 7.33, 13.48], [3.63, 6.29, 14.91], [3.63, 8.38, 16.35], [5.44, 7.33, 19.36], [3.63, 6.29, 20.8], [3.63, 8.38, 22.24], [5.43, 7.36, 25.24], [3.63, 6.3, 26.69], [3.64, 8.4, 28.12], [-3.21, 5.71, 52.88], [5.35, 6.16, 51.38], [-3.98, 7.95, 49.88], [5.35, 6.16, 46.77], [-3.21, 5.71, 45.25], [-3.98, 7.96, 43.74], [-3.2, 5.71, 40.61], [5.35, 6.16, 39.09], [-3.98, 7.95, 37.58], [5.34, 6.14, 34.48], [-3.2, 5.69, 32.99], [-3.99, 7.92, 31.5], [3.8, 4.36, 52.88], [1.46, 4.81, 51.38], [3.02, 6.61, 49.88], [1.46, 4.81, 46.77], [3.8, 4.36, 45.25], [3.02, 6.61, 43.74], [3.8, 4.36, 40.61], [1.46, 4.81, 39.09], [3.02, 6.61, 37.58], [1.47, 4.8, 34.48], [3.79, 4.35, 32.96], [3.01, 6.6, 31.47], [6.91, 1.67, 52.88], [4.57, 2.12, 51.38], [6.13, 3.91, 49.88], [4.57, 2.12, 46.77], [6.91, 1.67, 45.25], [6.13, 3.91, 43.74], [6.91, 1.67, 40.61], [4.57, 2.12, 39.09], [6.13, 3.91, 37.58], [4.57, 2.11, 34.47], [6.91, 1.66, 32.96], [6.14, 3.9, 31.47], [-0.09, 3.01, 52.88], [8.46, 3.46, 51.38], [-0.87, 5.26, 49.88], [8.46, 3.46, 46.77], [-0.09, 3.01, 45.25], [-0.87, 5.26, 43.74], [-0.09, 3.01, 40.61], [8.46, 3.46, 39.09], [-0.87, 5.26, 37.58], [8.47, 3.44, 34.47], [-0.09, 3.0, 32.97], [-0.85, 5.25, 31.49], [3.02, 0.32, 52.88], [0.69, 0.77, 51.38], [2.24, 2.56, 49.88], [0.68, 0.77, 46.77], [3.02, 0.32, 45.25], [2.24, 2.57, 43.74], [3.02, 0.32, 40.61], [0.68, 0.77, 39.09], [2.24, 2.56, 37.58], [0.68, 0.76, 34.47], [3.01, 0.31, 32.98], [2.23, 2.55, 31.47], [0.68, 7.06, 52.88], [-1.65, 7.51, 51.38], [-0.09, 9.3, 49.88], [-1.65, 7.51, 46.77], [0.68, 7.06, 45.25], [-0.1, 9.3, 43.74], [0.68, 7.06, 40.61], [-1.65, 7.5, 39.09], [-0.09, 9.3, 37.58], [-1.64, 7.5, 34.48], [0.69, 7.05, 32.98], [-0.11, 9.31, 31.49], [4.57, 8.4, 52.88], [2.24, 8.85, 51.38], [9.24, 1.22, 49.88], [2.24, 8.85, 46.77], [4.57, 8.4, 45.25], [9.24, 1.22, 43.74], [4.57, 8.4, 40.61], [2.24, 8.85, 39.09], [9.24, 1.22, 37.58], [2.24, 8.84, 34.47], [4.57, 8.39, 32.97], [9.24, 1.2, 31.46]], "relaxed_positions_A": [[1.81, 1.04, 7.6], [5.44, 9.42, 9.03], [-0.0, 2.09, 10.47], [1.81, 1.05, 13.48], [0.0, 0.0, 14.91], [0.0, 2.1, 16.35], [1.81, 1.05, 19.36], [0.0, 0.0, 20.8], [0.0, 2.1, 22.24], [1.81, 1.07, 25.23], [0.0, 0.02, 26.68], [0.0, 2.11, 28.13], [-0.0, 4.18, 7.6], [9.07, 3.13, 9.03], [-1.82, 5.23, 10.47], [0.0, 4.19, 13.48], [-1.81, 3.14, 14.91], [-1.81, 5.24, 16.35], [0.0, 4.19, 19.36], [-1.81, 3.14, 20.8], [-1.81, 5.24, 22.24], [0.0, 4.19, 25.24], [-1.81, 3.16, 26.69], [-1.82, 5.26, 28.1], [-1.82, 7.33, 7.6], [7.25, 6.27, 9.03], [-3.63, 8.38, 10.47], [-1.81, 7.33, 13.48], [-3.63, 6.29, 14.91], [-3.63, 8.38, 16.35], [-1.81, 7.33, 19.36], [-3.63, 6.29, 20.8], [-3.63, 8.38, 22.24], [-1.81, 7.35, 25.22], [-3.63, 6.3, 26.65], [-3.62, 8.4, 28.09], [5.44, 1.04, 7.6], [-1.82, 9.42, 9.03], [3.63, 2.09, 10.47], [5.44, 1.05, 13.48], [3.63, 0.0, 14.91], [3.63, 2.1, 16.35], [5.44, 1.05, 19.36], [3.63, 0.0, 20.8], [3.63, 2.1, 22.24], [5.46, 1.07, 25.24], [3.64, 0.02, 26.65], [3.64, 2.1, 28.11], [3.63, 4.18, 7.6], [1.81, 3.13, 9.03], [1.81, 5.23, 10.47], [3.63, 4.19, 13.48], [1.81, 3.14, 14.91], [1.81, 5.24, 16.35], [3.63, 4.19, 19.36], [1.81, 3.14, 20.8], [1.81, 5.24, 22.24], [3.63, 4.21, 25.25], [1.82, 3.16, 26.69], [1.81, 5.25, 28.12], [1.81, 7.33, 7.6], [-0.01, 6.27, 9.03], [-0.0, 8.38, 10.47], [1.81, 7.33, 13.48], [0.0, 6.29, 14.91], [0.0, 8.38, 16.35], [1.81, 7.33, 19.36], [0.0, 6.29, 20.8], [0.0, 8.38, 22.24], [1.83, 7.35, 25.24], [0.0, 6.3, 26.66], [-0.0, 8.39, 28.1], [9.07, 1.04, 7.6], [1.81, 9.42, 9.03], [7.26, 2.09, 10.47], [9.07, 1.05, 13.48], [7.26, 0.0, 14.91], [7.26, 2.1, 16.35], [9.07, 1.05, 19.36], [7.26, 0.0, 20.8], [7.26, 2.1, 22.24], [9.08, 1.06, 25.24], [7.26, 0.01, 26.69], [7.26, 2.11, 28.13], [7.26, 4.18, 7.6], [5.44, 3.13, 9.03], [5.44, 5.23, 10.47], [7.26, 4.19, 13.48], [5.44, 3.14, 14.91], [5.44, 5.24, 16.35], [7.26, 4.19, 19.36], [5.44, 3.14, 20.8], [5.44, 5.24, 22.24], [7.26, 4.2, 25.24], [5.45, 3.16, 26.69], [5.45, 5.27, 28.12], [5.44, 7.33, 7.6], [3.62, 6.27, 9.03], [3.63, 8.38, 10.47], [5.44, 7.33, 13.48], [3.63, 6.29, 14.91], [3.63, 8.38, 16.35], [5.44, 7.33, 19.36], [3.63, 6.29, 20.8], [3.63, 8.38, 22.24], [5.43, 7.35, 25.24], [3.63, 6.3, 26.69], [3.64, 8.4, 28.13], [-3.21, 5.7, 52.87], [5.35, 6.15, 51.37], [-3.98, 7.95, 49.87], [5.35, 6.15, 46.76], [-3.21, 5.7, 45.24], [-3.99, 7.95, 43.73], [-3.21, 5.7, 40.6], [5.35, 6.15, 39.09], [-3.98, 7.95, 37.57], [5.34, 6.14, 34.48], [-3.2, 5.69, 33.0], [-3.99, 7.92, 31.51], [3.79, 4.35, 52.87], [1.46, 4.8, 51.37], [3.02, 6.6, 49.87], [1.46, 4.8, 46.76], [3.79, 4.36, 45.24], [3.01, 6.6, 43.73], [3.79, 4.35, 40.6], [1.46, 4.8, 39.09], [3.02, 6.6, 37.57], [1.47, 4.8, 34.48], [3.79, 4.35, 32.96], [3.02, 6.6, 31.46], [6.91, 1.66, 52.87], [4.57, 2.11, 51.37], [6.13, 3.9, 49.87], [4.57, 2.11, 46.76], [6.91, 1.66, 45.24], [6.13, 3.91, 43.73], [6.91, 1.66, 40.6], [4.57, 2.11, 39.09], [6.13, 3.9, 37.57], [4.57, 2.12, 34.47], [6.91, 1.66, 32.97], [6.14, 3.9, 31.47], [-0.09, 3.01, 52.87], [8.46, 3.46, 51.37], [-0.87, 5.25, 49.87], [8.46, 3.46, 46.76], [-0.09, 3.01, 45.24], [-0.87, 5.25, 43.73], [-0.09, 3.01, 40.6], [8.46, 3.46, 39.09], [-0.87, 5.25, 37.57], [8.47, 3.45, 34.47], [-0.09, 3.0, 32.97], [-0.85, 5.25, 31.49], [3.02, 0.31, 52.87], [0.68, 0.76, 51.37], [2.24, 2.56, 49.87], [0.68, 0.76, 46.76], [3.02, 0.31, 45.24], [2.24, 2.56, 43.73], [3.02, 0.31, 40.6], [0.68, 0.76, 39.09], [2.24, 2.56, 37.57], [0.68, 0.76, 34.48], [3.01, 0.31, 32.99], [2.23, 2.55, 31.47], [0.68, 7.05, 52.87], [-1.65, 7.5, 51.37], [-0.09, 9.29, 49.87], [-1.65, 7.5, 46.76], [0.68, 7.05, 45.24], [-0.1, 9.3, 43.73], [0.68, 7.05, 40.6], [-1.65, 7.5, 39.09], [-0.09, 9.29, 37.57], [-1.64, 7.5, 34.49], [0.69, 7.05, 32.98], [-0.11, 9.31, 31.49], [4.57, 8.4, 52.87], [2.24, 8.85, 51.37], [9.24, 1.21, 49.87], [2.24, 8.85, 46.76], [4.57, 8.4, 45.24], [9.24, 1.21, 43.73], [4.57, 8.4, 40.6], [2.24, 8.85, 39.09], [9.24, 1.21, 37.57], [2.24, 8.84, 34.47], [4.56, 8.39, 32.97], [9.24, 1.2, 31.46]], "largest_force_eV_per_A": 0.006}, "run_times": ["structure search with the learned potential PET-MAD and D3 (192 atoms): 171 s on 16 vCPUs (AMD EPYC).", "r²SCAN+rVV10 potentials and edges of a bulk crystal in our DFT code, 2 runs (3 to 6 atoms): 5 s each on 16 vCPUs (AMD EPYC).", "HSE06 band edges of a bulk crystal in our DFT code, 2 runs (3 to 6 atoms): 8 to 9 s each on 16 vCPUs (AMD EPYC).", "r²SCAN+rVV10 relaxation of a slab in our DFT code, 3 runs (84 to 192 atoms): 42 to 669 s each on 16 vCPUs (Intel Xeon).", "r²SCAN+rVV10 single point of a slab in our DFT code, 3 runs (84 to 192 atoms): 36 to 262 s each on 16 vCPUs (AMD EPYC, Intel Xeon)."]}